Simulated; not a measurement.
{"series": "Adsorption of oxidants on TiN(111), with a full layer of NH in the places of the next N", "what_changes": "the oxidant", "about": "These values are gathered from the members' own records, and the series may have further members that aren't given here. A pair of members is compared in the methods that have both. The methods disagree on it if two put it in opposite orders, each by more than any stated margin, and it's otherwise too close to tell if one is within that margin. Signs are counted likewise. A percentage is null where the mean size is within the margin. Agreement between methods doesn't show that they're right.", "quantities": [{"quantity": "adsorption energy, in eV", "methods_and_checks": ["Plane-wave PAW DFT, with one adsorbate in a periodic slab's cell. A learned potential proposed the poses, r²SCAN+rVV10 relaxed the best, and the other functionals took its lowest structure, which they relaxed again on metals and left as it was elsewhere, so another form may be lower in them. Each value is for the lowest structure found in which the adsorbate stays whole, counted from the clean slab and the free adsorbate, and is negative for binding. A member that reacted in every start, or in effect in its lowest structure, is missing. Reactions weren't searched for and no barrier was calculated, so a member with no remark on a lower product may be only metastable too. Members can also differ in their cell, as each one's coverage shows, and unlike surfaces in their slab's thickness and in how fully they're ended."], "members": [{"member": "H2O", "note": "1.1 per nm²; hydrogen-bonded; its class is unchecked against measurements", "r²SCAN+rVV10": -0.33, "rev-vdW-DF2": -0.26, "vdW-DF2": -0.24}, {"member": "H2O2", "note": "1.1 per nm²; hydrogen-bonded; the search also met a lower product of a reaction, at -4.15 eV in r²SCAN+rVV10; its class is unchecked against measurements", "r²SCAN+rVV10": -0.49, "rev-vdW-DF2": -0.41, "vdW-DF2": -0.34}, {"member": "O2", "note": "1.1 per nm²; O bonded to the surface's Ti at 1.84 Å, with 3 Ti–N bonds of the slab opened; its class is unchecked against measurements", "r²SCAN+rVV10": -1.85, "rev-vdW-DF2": -1.66, "vdW-DF2": -2.55, "RPBE": -1.55}, {"member": "O3", "note": "1.1 per nm²; O bonded to the surface's Ti at 1.95 Å, with 3 Ti–N bonds of the slab opened; the search also met a lower product of a reaction, at -4.68 eV in r²SCAN+rVV10; its class is unchecked against measurements", "r²SCAN+rVV10": -3.21, "rev-vdW-DF2": -2.6, "vdW-DF2": -3.51}, {"member": "N2O", "note": "1.1 per nm²; no bond to the surface; its class is unchecked against measurements", "r²SCAN+rVV10": -0.19, "rev-vdW-DF2": -0.16, "vdW-DF2": -0.19}, {"member": "CO2", "note": "1.1 per nm²; no bond to the surface; the search also met a lower product of a reaction, at -0.45 eV in r²SCAN+rVV10; its class is unchecked against measurements", "r²SCAN+rVV10": -0.19, "rev-vdW-DF2": -0.15, "vdW-DF2": -0.18}], "agreement": {"margin": 0.05, "all methods": {"on_each_member's_sign": {"agree": 6, "disagree": 0}, "on_each_pair's_order": {"agree": 13, "disagree": 0, "too_close_to_tell": 2}}, "rev-vdW-DF2 against r²SCAN+rVV10": {"on_each_member's_sign": {"agree": 6, "disagree": 0}, "on_each_pair's_order": {"agree": 14, "disagree": 0, "too_close_to_tell": 1}, "mean_difference": 0.17, "mean_absolute_difference_as_percent_of_the_mean_size": 16.3, "mean_absolute_difference_in_changes_between_members_as_percent_of_their_mean_size": 16.6}, "vdW-DF2 against r²SCAN+rVV10": {"on_each_member's_sign": {"agree": 6, "disagree": 0}, "on_each_pair's_order": {"agree": 13, "disagree": 0, "too_close_to_tell": 2}, "mean_difference": -0.125, "mean_absolute_difference_as_percent_of_the_mean_size": 20.0, "mean_absolute_difference_in_changes_between_members_as_percent_of_their_mean_size": 26.8}}}]}